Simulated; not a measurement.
{"material": "A monolayer of Sn₂SeTe (Sn and Se above, Sn and Te below), of SnS's type, with 180° walls", "series": ["180° walls in monolayers of SnS's type, with X and Se above, X and Te below: the element X changes", "180° walls in monolayers of SnS's type, with Sn and X above, Sn and Te below: the element X changes", "180° walls in monolayers of SnS's type, with Sn and Se above, Sn and X below: the element X changes"], "method": "Plane-wave PAW DFT in VASP, with static nuclei and no spin or spin–orbit coupling, for a free-standing layer. The layer's type of structure is assumed, and it may never have been made in that form. Stripes of the two polarities, with two uncharged walls along the first lattice vector, are relaxed in r²SCAN+rVV10, PBEsol and LDA, each on its own uniform layer's lattice, at 400 eV and 8×1 k-points in the wider cell. The starts aren't shaken, so a wall may be at a minimum or at the top of its barrier to motion, and no reconstruction was searched for. The FFT grids are set by hand, so that compared runs share them, and VASP warns wherever one is under its accurate size.", "definitions": "The layer has two puckered planes, in a rectangular cell of 4 atoms. Its polar shift is the metals' along x (armchair), against the chalcogens that they face across the layer. A wall's energy is half the stripes' over the uniform layer's in the same cell, per length, and is negative if stripes are preferred. It's a lone wall's only where the stripes reach nearly the whole uniform shift. Its width is twice the uniform shift over the steepest gradient between rows, and so can't be much under their spacing. This layer's rows alternate even with no walls, so for the width and the share each row's shift is scaled by its own uniform one. The share is then a mean over neighbouring rows.", "known_errors": ["These walls weren't checked against measurements. Their energy follows the depth of the polar well, which differs widely between the methods."], "doubts": ["Some of these results are doubtful; see the notes after them."], "walls that start on a row with an upper metal, in a period of 6 cells": {"energy_of_a_wall_meV_per_A": {"r²SCAN+rVV10": 40.28, "PBEsol": 7.98, "LDA": 6.7}, "share_of_the_uniform_shift_that_the_stripes_reach": {"r²SCAN+rVV10": 0.71, "PBEsol": 0.46, "LDA": 0.3}, "r²SCAN+rVV10": {"distance_between_walls_A": 13.0, "polar_shift_of_each_row_A": [0.0, 0.087, 0.418, 0.117, 0.418, 0.087, 0.0, -0.087, -0.418, -0.117, -0.418, -0.087], "polar_shifts_of_the_first_two_rows_with_no_walls_A": [0.456, 0.235]}}, "walls that start on a row with an upper metal, in a period of 10 cells": {"energy_of_a_wall_meV_per_A": {"r²SCAN+rVV10": 43.84, "PBEsol": 9.67, "LDA": 8.82}, "width_A": {"r²SCAN+rVV10": 9.1}, "share_of_the_uniform_shift_that_the_stripes_reach": {"r²SCAN+rVV10": 0.93, "PBEsol": 0.8, "LDA": 0.76}, "r²SCAN+rVV10": {"distance_between_walls_A": 21.7, "polar_shift_of_each_row_A": [0.0, 0.112, 0.434, 0.184, 0.445, 0.206, 0.445, 0.184, 0.434, 0.112, 0.0, -0.112, -0.434, -0.184, -0.445, -0.206, -0.445, -0.184, -0.434, -0.112], "polar_shifts_of_the_first_two_rows_with_no_walls_A": [0.455, 0.235]}}, "walls that start between two rows, in a period of 6 cells": {"it_ends": {"r²SCAN+rVV10": "on a row with a lower metal"}, "energy_of_a_wall_meV_per_A": {"r²SCAN+rVV10": 38.69, "PBEsol": 7.99, "LDA": 6.69}, "share_of_the_uniform_shift_that_the_stripes_reach": {"r²SCAN+rVV10": 0.71, "PBEsol": 0.49, "LDA": 0.3}, "r²SCAN+rVV10": {"distance_between_walls_A": 13.0, "polar_shift_of_each_row_A": [-0.312, 0.014, 0.334, 0.122, 0.412, 0.123, 0.312, -0.014, -0.334, -0.122, -0.412, -0.123], "polar_shifts_of_the_first_two_rows_with_no_walls_A": [0.456, 0.235]}}, "walls that start between two rows, in a period of 10 cells": {"it_ends": {"r²SCAN+rVV10": "on a row with a lower metal"}, "energy_of_a_wall_meV_per_A": {"r²SCAN+rVV10": 42.17, "PBEsol": 9.65, "LDA": 8.82}, "width_A": {"r²SCAN+rVV10": 5.7}, "share_of_the_uniform_shift_that_the_stripes_reach": {"r²SCAN+rVV10": 0.91, "PBEsol": 0.8, "LDA": 0.76}, "r²SCAN+rVV10": {"distance_between_walls_A": 21.7, "polar_shift_of_each_row_A": [-0.326, 0.01, 0.345, 0.168, 0.439, 0.201, 0.443, 0.201, 0.435, 0.167, 0.326, -0.01, -0.345, -0.168, -0.439, -0.201, -0.443, -0.201, -0.435, -0.167], "polar_shifts_of_the_first_two_rows_with_no_walls_A": [0.455, 0.235]}}, "walls that start on a row with a lower metal, in a period of 6 cells": {"energy_of_a_wall_meV_per_A": {"r²SCAN+rVV10": 38.67, "PBEsol": 7.99, "LDA": 6.69}, "share_of_the_uniform_shift_that_the_stripes_reach": {"r²SCAN+rVV10": 0.72, "PBEsol": 0.5, "LDA": 0.3}, "r²SCAN+rVV10": {"distance_between_walls_A": 13.0, "polar_shift_of_each_row_A": [-0.322, 0.0, 0.322, 0.122, 0.415, 0.122, 0.322, 0.0, -0.322, -0.122, -0.415, -0.122], "polar_shifts_of_the_first_two_rows_with_no_walls_A": [0.456, 0.235]}}, "walls that start on a row with a lower metal, in a period of 10 cells": {"energy_of_a_wall_meV_per_A": {"r²SCAN+rVV10": 42.16, "PBEsol": 9.66, "LDA": 8.82}, "width_A": {"r²SCAN+rVV10": 5.9}, "share_of_the_uniform_shift_that_the_stripes_reach": {"r²SCAN+rVV10": 0.92, "PBEsol": 0.81, "LDA": 0.77}, "r²SCAN+rVV10": {"distance_between_walls_A": 21.7, "polar_shift_of_each_row_A": [-0.336, 0.0, 0.336, 0.167, 0.438, 0.204, 0.445, 0.204, 0.438, 0.167, 0.336, 0.0, -0.336, -0.167, -0.438, -0.204, -0.445, -0.204, -0.438, -0.167], "polar_shifts_of_the_first_two_rows_with_no_walls_A": [0.455, 0.235]}}, "lower_wall_in_the_wider_stripes": {"r²SCAN+rVV10": "on a row with a lower metal", "PBEsol": "too close to tell", "LDA": "too close to tell"}, "methods_agree_on_its_energy's_sign": "yes", "r²SCAN+rVV10_structure_of_the_wider_stripes_with_walls_on_a_row_with_a_lower_metal": {"cell_A": [[4.6266, 0.0, 0.0], [0.0, 43.352, 0.0], [0.0, 0.0, 17.0]], "fractional_positions": {"Sn": "0.9642 0.9999 0.5821; 0.5438 0.0500 0.4215; 0.1234 0.1001 0.5821; 0.5798 0.1500 0.4202; 0.1516 0.2002 0.5842; 0.5969 0.2500 0.4199; 0.1548 0.3000 0.5844; 0.5969 0.3500 0.4199; 0.1516 0.3998 0.5842; 0.5798 0.4500 0.4202; 0.1234 0.4999 0.5821; 0.5438 0.5500 0.4215; 0.9642 0.6001 0.5821; 0.5078 0.6500 0.4202; 0.9361 0.7002 0.5842; 0.4907 0.7500 0.4199; 0.9329 0.8000 0.5844; 0.4907 0.8500 0.4199; 0.9361 0.8998 0.5842; 0.5078 0.9500 0.4202", "Se": "0.5438 0.0500 0.5785; 0.5438 0.1496 0.5778; 0.5529 0.2500 0.5776; 0.5529 0.3500 0.5776; 0.5438 0.4504 0.5778; 0.5438 0.5500 0.5785; 0.5439 0.6496 0.5778; 0.5348 0.7500 0.5776; 0.5348 0.8500 0.5776; 0.5439 0.9504 0.5778", "Te": "0.0369 0.0000 0.4131; 0.0508 0.1000 0.4131; 0.0569 0.1999 0.4153; 0.0586 0.3000 0.4154; 0.0569 0.4001 0.4153; 0.0508 0.5000 0.4131; 0.0369 0.6000 0.4131; 0.0308 0.6999 0.4153; 0.0291 0.8000 0.4154; 0.0308 0.9001 0.4153"}}, "notes_on_the_results": {"doubts": ["In PBEsol and LDA even the wider stripes stay under 90% of the uniform shift, so the walls overlap. Their energy then isn't a lone wall's, and no width is given."]}, "run_times": ["r²SCAN+rVV10 relaxation in VASP, 3 runs (4 atoms): 498 to 550 s each on 16 vCPUs (AMD EPYC).", "r²SCAN+rVV10 relaxation in VASP, 14 runs (24 to 40 atoms): 709 to 4,937 s each on 32 vCPUs (AMD EPYC, Intel Xeon).", "PBEsol relaxation in VASP, 2 runs (4 atoms): 91 to 360 s each on 8 vCPUs (AMD EPYC).", "PBEsol relaxation in VASP (4 atoms): 318 s on 16 vCPUs (AMD EPYC).", "PBEsol relaxation in VASP, 12 runs (24 to 40 atoms): 394 to 3,163 s each on 32 vCPUs (AMD EPYC, Intel Xeon).", "LDA relaxation in VASP, 2 runs (4 atoms): 95 to 436 s each on 8 vCPUs (AMD EPYC).", "LDA relaxation in VASP (4 atoms): 534 s on 16 vCPUs (AMD EPYC).", "LDA relaxation in VASP, 12 runs (24 to 40 atoms): 253 to 3,436 s each on 32 vCPUs (AMD EPYC, Intel Xeon)."]}